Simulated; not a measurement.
{"formula": "Hf4O", "space_group": "R-3", "property": "Bader charges", "method": {"name": "r²SCAN, with Bader's analysis of the density", "program": "our DFT code", "known_error": "In our tests on over 100 crystals, our DFT code's and VASP's mean charges of an element differed by 0.01 e in the median, and by about 0.3 e at most, in perchlorates, where our DFT code's match a calculation with all the electrons."}, "notes": ["Sites are numbered by element in the order of the structure's list, and are given only where an element's atoms differ by 0.05 e or more.", "A Bader charge is not an oxidation state: in a salt it's usually smaller, and in an alloy it also counts how the atoms share the space.", "Our own script averages the atoms' charges, and gives any maximum of the density on a bond between two like atoms of a non-metal or metalloid to those atoms.", "Electrons between the atoms, as in an electride, count as an atom's unless the density has a maximum there.", "The values leave out spin–orbit coupling."], "structure": {"cell": {"a": 5.564, "c": 30.55}, "sites": [["Hf", "18f", 0.0013, 0.3354, 0.8738], ["Hf", "18f", 0.0016, 0.3388, 0.3745], ["O", "3a", 0, 0, 0], ["O", "6c", 0, 0, 0.2498]], "relaxed_in": "r²SCAN", "starting_structure": "a guess, made by putting other elements into another crystal's structure, and relaxing or resizing it with learned potentials"}, "values": {"mean_charges_e": {"Hf": 0.38, "O": -1.51}, "charges_of_unlike_sites_e": {"Hf1": 0.27, "Hf2": 0.49}, "mean_basin_volumes_Å3": {"Hf": 20.3, "O": 9.9}}, "ground_state": {"method": "r²SCAN", "program": "our DFT code", "energy_above_hull_meV_per_atom": 3, "magnetic_order": "none"}, "run_times": {"this_property": ["Our DFT code, r²SCAN single point with Bader charges (15 atoms, 392 k-points): 50 s on 16 vCPUs (Intel Xeon)."]}}